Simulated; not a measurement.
{"series": "Adsorption of the hydrogen halides on α-cristobalite SiO₂(101) with 4.9 OCH₃ per nm²", "what_changes": "the halogen", "about": "These values are gathered from the members' own records, and the series may have further members that aren't given here. A pair of members is compared in the methods that have both. The methods disagree on it if two put it in opposite orders, each by more than any stated margin, and it's otherwise too close to tell if one is within that margin. Signs are counted likewise. A percentage is null where the mean size is within the margin. Agreement between methods doesn't show that they're right.", "quantities": [{"quantity": "adsorption energy, in eV", "methods_and_checks": ["Plane-wave PAW DFT, with one adsorbate in a periodic slab's cell. A learned potential proposed the poses, r²SCAN+rVV10 relaxed the best, and the other functionals took its lowest structure, which they relaxed again on metals and left as it was elsewhere, so another form may be lower in them. Each value is for the lowest structure found in which the adsorbate stays whole, counted from the clean slab and the free adsorbate, and is negative for binding. A member that reacted in every start, or in effect in its lowest structure, is missing. Reactions weren't searched for and no barrier was calculated, so a member with no remark on a lower product may be only metastable too. Members can also differ in their cell, as each one's coverage shows, and unlike surfaces in their slab's thickness and in how fully they're ended."], "members": [{"member": "HF", "note": "0.6 per nm²; hydrogen-bonded; its class is unchecked against measurements", "r²SCAN+rVV10": -0.56, "rev-vdW-DF2": -0.48, "RPBE-D3": -0.44, "HSE06-D3": -0.48, "ωB97M-V": -0.5}, {"member": "HCl", "note": "0.6 per nm²; hydrogen-bonded; its class is unchecked against measurements", "r²SCAN+rVV10": -0.38, "rev-vdW-DF2": -0.34, "RPBE-D3": -0.34, "HSE06-D3": -0.36, "ωB97M-V": -0.32}, {"member": "HBr", "note": "0.6 per nm²; hydrogen-bonded; the search also met a lower product of a reaction, at -0.81 eV in r²SCAN+rVV10; its class is unchecked against measurements; its own record has a doubt", "r²SCAN+rVV10": -0.36, "rev-vdW-DF2": -0.31, "RPBE-D3": -0.32, "HSE06-D3": -0.36, "ωB97M-V": -0.29}], "agreement": {"margin": 0.05, "all methods": {"on_each_member's_sign": {"agree": 3, "disagree": 0}, "on_each_pair's_order": {"agree": 2, "disagree": 0, "too_close_to_tell": 1}}, "rev-vdW-DF2 against r²SCAN+rVV10": {"on_each_member's_sign": {"agree": 3, "disagree": 0}, "on_each_pair's_order": {"agree": 2, "disagree": 0, "too_close_to_tell": 1}, "mean_difference": 0.0567, "mean_absolute_difference_as_percent_of_the_mean_size": 13.1, "mean_absolute_difference_in_changes_between_members_as_percent_of_their_mean_size": 20.0}, "RPBE-D3 against r²SCAN+rVV10": {"on_each_member's_sign": {"agree": 3, "disagree": 0}, "on_each_pair's_order": {"agree": 2, "disagree": 0, "too_close_to_tell": 1}, "mean_difference": 0.0667, "mean_absolute_difference_as_percent_of_the_mean_size": 15.4, "mean_absolute_difference_in_changes_between_members_as_percent_of_their_mean_size": 40.0}, "HSE06-D3 against r²SCAN+rVV10": {"on_each_member's_sign": {"agree": 3, "disagree": 0}, "on_each_pair's_order": {"agree": 2, "disagree": 0, "too_close_to_tell": 1}, "mean_difference": 0.0333, "mean_absolute_difference_as_percent_of_the_mean_size": 7.7, "mean_absolute_difference_in_changes_between_members_as_percent_of_their_mean_size": 40.0}, "ωB97M-V against r²SCAN+rVV10": {"on_each_member's_sign": {"agree": 3, "disagree": 0}, "on_each_pair's_order": {"agree": 2, "disagree": 0, "too_close_to_tell": 1}, "mean_difference": 0.0633, "mean_absolute_difference_as_percent_of_the_mean_size": 14.6, "mean_absolute_difference_in_changes_between_members_as_percent_of_their_mean_size": 5.0}}}]}